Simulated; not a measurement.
{"material": "Fm-3m HfN(100) on Pnma CaZrO₃(001)", "family": "metals on semiconductors and insulators", "design": {"substrate": "CaZrO3", "film": "HfN", "fit": 1}, "method": "One abrupt interface between two stoichiometric slabs in vacuum, at 0 K, with the film strained to the substrate. Indices are on the axes of each space group's standard setting. Each crystal was relaxed beforehand in r²SCAN+rVV10 in VASP. The learned potential PET-MAD ranked its faces and endings, and with D3 chose the arrangement, and but for magnetic metals and some other magnets set the film's thinning and inner displacements and each slab's far face, which DFT holds as they are. r²SCAN+rVV10 in our DFT code (PAW, 480 eV, dipole correction) relaxed up to 6 Å on each side of the interface, and the same atoms of each slab alone, for up to three pairs of endings. The values are those of the pair with the highest work of separation less the cost of its two cuts, which is the potential's less what the bare slabs gain in DFT. Band edges are those of the unstrained bulk crystals in HSE06, plus any spin–orbit shift from r²SCAN in VASP, lined up by the atoms' potentials in each slab's middle, and followed to the interface along any field there.", "check_against_measurements": {"summary": "The barriers were compared with published measurements on 249 pairs, whatever face was measured and with a pair's two barriers related by its measured gap, and were 0.45 eV off for electrons and 0.53 for holes (root mean square), with the largest misses on wide gaps. Their differences between two substrates under one metal beat predicting none, though for electrons only narrowly without the gaps of over 5 eV, but those between two metals on one substrate didn't: they were 0.44 eV off against 0.38, though 70% of those measured at 0.2 eV or more had the right sign. The works were compared with those of 62 pairs, mostly from liquid drops on ceramics or glass and then raised by 28% (the median by which the solid metals' calculated surface energies exceed their liquids' measured surface tensions), and were 0.76 J/m² too high on average, most of all on nitrides, SiC and diamond, and their differences were worse than predicting none (1.04 against 0.54 J/m²). The dipole is unchecked. Where two metals' barriers were calculated to differ by 0.65 eV or more, the measured difference was typically a third of that, so a ranking of metals is the calculation's, and may not hold in real contacts. The 25 electron barriers that were calculated at 0.6 eV or less, with 1.5 eV or more for holes, were 0.5 eV too low on average. About a fifth of the library was added after this comparison: most of its magnets, ordered alloys and semimetals, every crystal of over 24 atoms, and those with Pr, Nd or a noble gas. Eleven electron barriers with those metals, seven of them Cr's, were then 0.77 eV off, or 0.43 without Cr on BN, which was 2.2 eV too low. Three more were stopped unfinished.", "properties": {"electron barrier": {"bar": "missed, with an error in a change of substrate of 0.63 eV, against a bar of 0.40 and 1.31 for predicting no change", "least_change_taken_as_resolved": "0.65 eV"}, "hole barrier": {"bar": "missed, with an error in a change of substrate of 0.80 eV, against a bar of 0.40 and 1.71 for predicting no change", "least_change_taken_as_resolved": "0.8 eV"}}, "failed": {"a barrier's change between two metals on one substrate": "an error of 0.44 eV, against a bar of 0.40 and 0.38 for predicting no change", "work of separation": "an error in a change of 1.04 J/m², against a bar of 0.45 and 0.54 for predicting no change"}}, "known_limit": "Against measurements of liquid metals on crystals with a gap, this method's works of separation did worse than predicting no change. They are those of ideal, clean faces, and can be many times the measured ones, above all on diamond, SiC and nitrides.", "warnings": ["Nothing tests how far the two crystals would react in time, or whether this interface could be grown. Other faces, endings or oxygen contents can give very different values."], "substrate": {"formula": "CaZrO3", "space_group": "Pnma", "lattice_lengths_A": [5.766, 7.999, 5.572], "face": "(001)", "cells_in_the_ending": 1, "outer_planes_before_relaxing": "O₂, O at 0.5 Å, Ca₂Zr₂ at 1.1 Å, O at 1.7 Å", "on_the_relaxed_bare_face": "each element's outermost atom lies at a depth of 0.0 Å for O, 0.5 Å for Ca and 0.8 Å for Zr", "hse06_gap_eV": 5.63, "r2scan_rvv10_gap_without_spin_orbit_coupling_eV": 4.57, "spin_orbit_coupling_included": true, "bare_ionisation_energy_eV": 7.06, "bare_electron_affinity_eV": 1.43}, "film": {"formula": "HfN", "space_group": "Fm-3m", "lattice_lengths_A": [4.514, 4.514, 4.514], "face": "(100)", "cells_in_the_ending": 1, "outer_planes_before_relaxing": "HfN, HfN at 2.3 Å", "on_the_relaxed_bare_face": "each element's outermost atom lies at a depth of 0.0 Å for N and 0.2 Å for Hf", "note": "The lattice lengths are the unstrained crystal's, and the bare levels the strained film's.", "bare_work_function_eV": 2.19}, "fit": "9 cells of HfN(100) on 2 of CaZrO₃(001), with [02-1] along [110], in 92.2 Å² and 248 atoms; the film is strained by +3.1% and −2.5% in the plane and +0.1% along its normal", "values": {"electron_barrier_eV": 1.29, "hole_barrier_eV": 4.34, "work_of_separation_J_per_m2": 2.09, "shortest_distance_across_A": 2.02, "interface_dipole_eV": -0.53}, "standard_errors": {}, "definitions": {"electron_barrier_eV": "The substrate's conduction edge less the Fermi level.", "hole_barrier_eV": "The Fermi level less the substrate's valence edge.", "work_of_separation_J_per_m2": "The energy to part the interface into two relaxed slabs, with the film still strained.", "shortest_distance_across_A": "The shortest distance between an atom of the substrate and one of the film.", "interface_dipole_eV": "How far joining raises the film's levels against the substrate's, from where a common vacuum level puts them."}, "search": ["the learned potential PET-MAD, with D3's dispersion, relaxed 32 placings, and has a work of separation of 1.97 J/m² for this one", "CaZrO₃ ends, before relaxing and in one cell of its face, in O₂, O at 0.5 Å, Ca₂Zr₂ at 1.1 Å, O at 1.7 Å", "HfN ends, before relaxing and in one cell of its face, in HfN, HfN at 2.3 Å"], "other_endings": [], "bonding": "shortest distance across 2.02 Å (Hf–O, the film's atom first); contacts within 1.17 times their covalent radii and 0.7 Å of both atoms' shortest: Hf–O 7.6 per nm² at 2.02–2.29 Å, N–Zr 3.3 per nm² at 2.46–2.65 Å, N–Ca 2.2 per nm² at 2.76–2.89 Å, Hf–Ca 2.2 per nm² at 3.31–3.37 Å", "structure": {"cell_A": [[5.766, 7.999, 0.0], [-5.766, 7.999, 0.0], [0.0, 0.0, 44.8]], "symbols": "O O O Ca Zr Zr Ca O O O O O O Ca Zr Zr Ca O O O O O O Ca Zr Zr Ca O O O O O O Ca Zr Zr Ca O O O O O O Ca Zr Zr Ca O O O O O O Ca Zr Zr Ca O O O O O O Ca Zr Zr Ca O O O O O O Ca Zr Zr Ca O O O O O O Ca Zr Zr Ca O O O O O O Ca Zr Zr Ca O O O O O O Ca Zr Zr Ca O O O O O O Ca Zr Zr Ca O O O O O O Ca Zr Zr Ca O O O O O O Ca Zr Zr Ca O O O Hf N Hf N Hf N Hf N Hf N Hf N Hf N Hf N Hf N Hf N Hf N Hf N Hf N Hf N Hf N Hf N Hf N Hf N Hf N Hf N Hf N Hf N Hf N Hf N Hf N Hf N Hf N Hf N Hf N Hf N Hf N Hf N Hf N Hf N Hf N Hf N Hf N Hf N Hf N Hf N Hf N Hf N Hf N Hf N Hf N Hf N Hf N Hf N Hf N Hf N Hf N Hf N Hf N Hf N", "substrate_atoms": 140, "positions_from_the_learned_potential_A": [[2.03, 3.94, 6.55], [-3.74, 8.07, 6.55], [-0.22, 6.0, 6.74], [-2.65, 10.0, 7.27], [-5.49, 7.93, 7.38], [0.28, 4.07, 7.38], [3.17, 6.0, 7.06], [-0.27, 10.0, 7.34], [-1.67, 12.36, 8.48], [4.09, 7.63, 8.48], [1.03, 4.34, 9.18], [1.03, 7.65, 9.18], [-3.17, 10.0, 9.51], [-0.32, 14.0, 10.1], [-2.84, 8.0, 10.11], [-2.84, 12.0, 10.11], [0.32, 2.0, 10.27], [3.12, 6.0, 10.73], [-1.18, 11.51, 11.27], [-1.18, 8.48, 11.27], [1.73, 3.55, 11.83], [-4.03, 8.45, 11.83], [0.24, 6.0, 12.33], [-2.58, 10.0, 12.85], [0.0, 0.0, 12.93], [0.0, 4.0, 12.93], [2.58, 6.0, 13.0], [-0.24, 10.0, 13.53], [-1.73, 12.45, 14.03], [4.03, 7.54, 14.03], [1.15, 4.45, 14.62], [1.15, 7.54, 14.62], [-3.12, 10.0, 15.12], [-0.3, 14.0, 15.64], [-2.88, 8.0, 15.72], [2.88, 4.0, 15.72], [0.3, 2.0, 15.79], [3.12, 6.0, 16.31], [-1.15, 11.54, 16.81], [-1.15, 8.45, 16.81], [1.73, 3.55, 17.4], [-4.03, 8.45, 17.4], [0.24, 6.0, 17.9], [-2.58, 10.0, 18.43], [0.0, 0.0, 18.5], [0.0, 4.0, 18.5], [2.58, 6.0, 18.58], [-0.24, 10.0, 19.1], [-1.73, 12.45, 19.6], [4.03, 7.54, 19.6], [1.16, 4.54, 20.17], [1.16, 7.5, 20.17], [-3.09, 10.03, 20.77], [-0.27, 14.09, 21.14], [-2.91, 8.0, 21.3], [2.78, 4.05, 21.25], [0.19, 1.86, 21.49], [3.09, 5.96, 21.94], [-1.35, 11.43, 22.67], [-1.05, 8.21, 22.42], [1.43, 3.75, 22.93], [-4.04, 8.42, 22.92], [0.05, 6.09, 24.57], [-3.02, 10.1, 23.91], [5.13, 7.47, 24.3], [-0.29, 3.79, 24.34], [2.35, 5.64, 24.18], [0.54, 10.22, 24.81], [-1.31, 13.43, 24.86], [3.01, 7.76, 24.83], [2.03, 11.93, 6.55], [2.03, 8.07, 6.55], [-0.22, 14.0, 6.74], [3.12, 10.0, 7.27], [0.28, 7.93, 7.38], [0.28, 12.07, 7.38], [-2.59, 6.0, 7.06], [-0.27, 2.0, 7.34], [-1.67, 4.37, 8.48], [-1.67, 7.63, 8.48], [1.03, 12.34, 9.18], [-4.74, 7.65, 9.18], [2.6, 10.0, 9.51], [-0.32, 6.0, 10.1], [2.92, 8.0, 10.11], [-2.84, 4.0, 10.11], [0.32, 10.0, 10.27], [-2.64, 6.0, 10.73], [-1.18, 3.51, 11.27], [4.59, 8.48, 11.27], [1.73, 11.54, 11.83], [1.73, 8.45, 11.83], [0.24, 14.0, 12.33], [3.18, 10.0, 12.85], [0.0, 8.0, 12.93], [-0.0, 12.0, 12.93], [-3.18, 6.0, 13.0], [-0.24, 2.0, 13.53], [-1.73, 4.45, 14.03], [-1.73, 7.54, 14.03], [1.15, 12.45, 14.62], [-4.61, 7.54, 14.62], [2.64, 10.0, 15.12], [-0.3, 6.0, 15.64], [2.88, 8.0, 15.72], [-2.88, 4.0, 15.72], [0.3, 10.0, 15.79], [-2.64, 6.0, 16.31], [-1.15, 3.55, 16.81], [4.61, 8.45, 16.81], [1.73, 11.54, 17.4], [1.73, 8.45, 17.4], [0.24, 14.0, 17.9], [3.18, 10.0, 18.43], [0.0, 8.0, 18.5], [-0.0, 12.0, 18.5], [-3.18, 6.0, 18.58], [-0.24, 2.0, 19.1], [-1.73, 4.45, 19.6], [-1.73, 7.54, 19.6], [1.18, 12.5, 20.16], [-4.59, 7.56, 20.18], [2.69, 9.96, 20.67], [-0.34, 6.06, 21.15], [2.86, 7.98, 21.28], [-2.88, 3.99, 21.28], [0.25, 9.94, 21.33], [-2.57, 5.98, 21.87], [-1.23, 3.43, 22.48], [4.61, 8.21, 22.42], [1.5, 11.46, 22.71], [1.52, 8.51, 22.79], [0.54, 13.97, 23.31], [2.85, 10.03, 24.05], [0.05, 8.2, 24.2], [0.03, 12.1, 23.93], [-2.99, 6.48, 24.07], [-0.63, 1.72, 24.74], [-2.3, 4.28, 24.8], [-1.83, 8.5, 24.88], [0.99, 12.73, 38.06], [-1.25, 13.18, 38.25], [-1.25, 13.18, 35.9], [0.99, 12.73, 35.92], [0.99, 12.73, 33.65], [-1.25, 13.18, 33.65], [-1.25, 13.17, 31.39], [0.99, 12.73, 31.41], [0.98, 12.71, 29.14], [-1.26, 13.18, 29.15], [-1.25, 13.16, 26.92], [0.98, 12.72, 26.76], [-2.21, 6.51, 38.06], [-4.45, 6.96, 38.25], [-4.46, 6.96, 35.9], [-2.21, 6.51, 35.92], [-2.22, 6.51, 33.65], [-4.46, 6.96, 33.65], [-4.46, 6.95, 31.39], [-2.22, 6.51, 31.42], [-2.21, 6.5, 29.16], [-4.46, 6.95, 29.16], [-4.45, 6.97, 27.0], [-2.24, 6.5, 26.89], [0.35, 8.29, 38.06], [-1.89, 8.73, 38.25], [-1.89, 8.73, 35.9], [0.35, 8.29, 35.92], [0.35, 8.29, 33.65], [-1.9, 8.73, 33.65], [-1.89, 8.73, 31.4], [0.35, 8.29, 31.4], [0.35, 8.28, 29.14], [-1.89, 8.72, 29.15], [-1.94, 8.72, 26.91], [0.37, 8.24, 26.78], [2.91, 10.07, 38.06], [0.67, 10.51, 38.25], [0.67, 10.51, 35.9], [2.91, 10.07, 35.92], [2.91, 10.07, 33.65], [0.67, 10.51, 33.65], [0.67, 10.51, 31.38], [2.91, 10.06, 31.41], [2.91, 10.06, 29.14], [0.67, 10.49, 29.13], [0.63, 10.48, 26.9], [2.91, 10.06, 26.86], [-0.29, 3.85, 38.06], [-2.53, 4.29, 38.25], [-2.53, 4.29, 35.9], [-0.29, 3.84, 35.92], [-0.29, 3.85, 33.65], [-2.54, 4.29, 33.65], [-2.54, 4.29, 31.39], [-0.3, 3.84, 31.4], [-0.3, 3.85, 29.12], [-2.54, 4.28, 29.11], [-2.58, 4.29, 26.81], [-0.29, 3.86, 26.79], [2.27, 5.62, 38.06], [0.03, 6.07, 38.25], [0.03, 6.07, 35.9], [2.27, 5.62, 35.92], [2.27, 5.62, 33.65], [0.03, 6.07, 33.65], [0.03, 6.07, 31.38], [2.27, 5.62, 31.42], [2.27, 5.63, 29.15], [0.03, 6.06, 29.09], [0.03, 6.06, 26.86], [2.27, 5.63, 26.87], [4.84, 7.4, 38.06], [2.59, 7.84, 38.25], [2.59, 7.84, 35.9], [4.83, 7.4, 35.92], [4.83, 7.4, 33.65], [2.59, 7.84, 33.65], [2.59, 7.85, 31.39], [4.83, 7.4, 31.41], [4.83, 7.41, 29.16], [2.59, 7.85, 29.11], [2.65, 7.84, 26.83], [4.88, 7.42, 26.86], [-4.13, 9.18, 38.06], [-0.61, 1.62, 38.25], [-0.61, 1.62, 35.9], [-4.14, 9.18, 35.92], [-4.14, 9.18, 33.65], [-0.61, 1.62, 33.65], [-0.62, 1.63, 31.39], [-4.14, 9.18, 31.43], [-4.13, 9.19, 29.18], [-0.61, 1.63, 29.12], [-0.53, 1.64, 26.85], [-4.1, 9.18, 26.92], [-1.57, 10.96, 38.06], [1.95, 3.4, 38.25], [1.95, 3.4, 35.9], [-1.57, 10.95, 35.92], [-1.58, 10.96, 33.65], [1.95, 3.4, 33.65], [1.95, 3.4, 31.4], [-1.57, 10.95, 31.42], [-1.57, 10.95, 29.17], [1.95, 3.41, 29.15], [1.97, 3.4, 26.96], [-1.6, 10.95, 26.86]], "relaxed_positions_A": [[2.03, 3.94, 6.55], [-3.74, 8.07, 6.55], [-0.22, 6.0, 6.74], [-2.65, 10.0, 7.27], [-5.49, 7.93, 7.38], [0.28, 4.07, 7.38], [3.17, 6.0, 7.06], [-0.27, 10.0, 7.34], [-1.67, 12.36, 8.48], [4.09, 7.63, 8.48], [1.03, 4.34, 9.18], [1.03, 7.65, 9.18], [-3.17, 10.0, 9.51], [-0.32, 14.0, 10.1], [-2.84, 8.0, 10.11], [-2.84, 12.0, 10.11], [0.32, 2.0, 10.27], [3.12, 6.0, 10.73], [-1.18, 11.51, 11.27], [-1.18, 8.48, 11.27], [1.73, 3.55, 11.83], [-4.03, 8.45, 11.83], [0.24, 6.0, 12.33], [-2.58, 10.0, 12.85], [0.0, 0.0, 12.93], [0.0, 4.0, 12.93], [2.58, 6.0, 13.0], [-0.24, 10.0, 13.53], [-1.73, 12.45, 14.03], [4.03, 7.54, 14.03], [1.15, 4.45, 14.62], [1.15, 7.54, 14.62], [-3.12, 10.0, 15.12], [-0.3, 14.0, 15.64], [-2.88, 8.0, 15.72], [2.88, 4.0, 15.72], [0.3, 2.0, 15.79], [3.12, 6.0, 16.31], [-1.15, 11.54, 16.81], [-1.15, 8.45, 16.81], [1.73, 3.55, 17.4], [-4.03, 8.45, 17.4], [0.24, 6.0, 17.9], [-2.58, 10.0, 18.43], [0.0, 0.0, 18.5], [0.0, 4.0, 18.5], [2.58, 6.0, 18.58], [-0.24, 10.0, 19.1], [-1.73, 12.45, 19.6], [4.03, 7.54, 19.6], [1.17, 4.55, 20.13], [1.16, 7.5, 20.15], [-3.07, 10.02, 20.74], [-0.29, 14.08, 21.12], [-2.91, 8.0, 21.3], [2.76, 4.03, 21.27], [0.18, 1.85, 21.52], [3.07, 5.96, 21.94], [-1.37, 11.42, 22.69], [-1.06, 8.19, 22.44], [1.4, 3.74, 22.9], [-4.07, 8.44, 22.89], [0.07, 6.1, 24.6], [-3.08, 10.08, 23.95], [5.16, 7.44, 24.33], [-0.29, 3.78, 24.38], [2.35, 5.62, 24.17], [0.54, 10.23, 24.83], [-1.3, 13.42, 24.88], [2.92, 7.78, 24.84], [2.03, 11.93, 6.55], [2.03, 8.07, 6.55], [-0.22, 14.0, 6.74], [3.12, 10.0, 7.27], [0.28, 7.93, 7.38], [0.28, 12.07, 7.38], [-2.59, 6.0, 7.06], [-0.27, 2.0, 7.34], [-1.67, 4.37, 8.48], [-1.67, 7.63, 8.48], [1.03, 12.34, 9.18], [-4.74, 7.65, 9.18], [2.6, 10.0, 9.51], [-0.32, 6.0, 10.1], [2.92, 8.0, 10.11], [-2.84, 4.0, 10.11], [0.32, 10.0, 10.27], [-2.64, 6.0, 10.73], [-1.18, 3.51, 11.27], [4.59, 8.48, 11.27], [1.73, 11.54, 11.83], [1.73, 8.45, 11.83], [0.24, 14.0, 12.33], [3.18, 10.0, 12.85], [0.0, 8.0, 12.93], [0.0, 12.0, 12.93], [-3.18, 6.0, 13.0], [-0.24, 2.0, 13.53], [-1.73, 4.45, 14.03], [-1.73, 7.54, 14.03], [1.15, 12.45, 14.62], [-4.61, 7.54, 14.62], [2.64, 10.0, 15.12], [-0.3, 6.0, 15.64], [2.88, 8.0, 15.72], [-2.88, 4.0, 15.72], [0.3, 10.0, 15.79], [-2.64, 6.0, 16.31], [-1.15, 3.55, 16.81], [4.61, 8.45, 16.81], [1.73, 11.54, 17.4], [1.73, 8.45, 17.4], [0.24, 14.0, 17.9], [3.18, 10.0, 18.43], [0.0, 8.0, 18.5], [0.0, 12.0, 18.5], [-3.18, 6.0, 18.58], [-0.24, 2.0, 19.1], [-1.73, 4.45, 19.6], [-1.73, 7.54, 19.6], [1.18, 12.5, 20.14], [-4.59, 7.55, 20.16], [2.7, 9.97, 20.67], [-0.34, 6.06, 21.15], [2.86, 7.99, 21.3], [-2.87, 3.99, 21.29], [0.24, 9.94, 21.34], [-2.58, 5.98, 21.86], [-1.25, 3.43, 22.51], [4.57, 8.23, 22.45], [1.49, 11.45, 22.7], [1.49, 8.52, 22.77], [0.5, 13.97, 23.27], [2.87, 10.02, 24.03], [0.06, 8.2, 24.21], [0.03, 12.1, 23.92], [-2.98, 6.5, 24.07], [-0.6, 1.73, 24.77], [-2.34, 4.29, 24.82], [-1.83, 8.49, 24.9], [0.99, 12.73, 38.09], [-1.25, 13.17, 38.28], [-1.26, 13.17, 35.93], [0.99, 12.73, 35.96], [0.98, 12.73, 33.68], [-1.26, 13.17, 33.68], [-1.27, 13.18, 31.39], [0.98, 12.73, 31.48], [1.0, 12.71, 29.21], [-1.25, 13.18, 29.14], [-1.25, 13.17, 26.95], [0.98, 12.7, 26.87], [-2.21, 6.51, 38.09], [-4.46, 6.95, 38.28], [-4.46, 6.95, 35.93], [-2.22, 6.51, 35.96], [-2.22, 6.51, 33.68], [-4.46, 6.95, 33.68], [-4.46, 6.95, 31.4], [-2.22, 6.51, 31.49], [-2.22, 6.49, 29.22], [-4.47, 6.95, 29.15], [-4.46, 6.97, 26.99], [-2.24, 6.49, 26.94], [0.35, 8.29, 38.09], [-1.89, 8.73, 38.28], [-1.9, 8.73, 35.93], [0.35, 8.29, 35.96], [0.34, 8.29, 33.68], [-1.9, 8.73, 33.68], [-1.9, 8.73, 31.4], [0.34, 8.29, 31.47], [0.35, 8.27, 29.2], [-1.89, 8.72, 29.14], [-1.94, 8.72, 26.93], [0.37, 8.24, 26.84], [2.91, 10.06, 38.09], [0.67, 10.51, 38.28], [0.67, 10.51, 35.93], [2.91, 10.06, 35.96], [2.91, 10.06, 33.68], [0.66, 10.51, 33.68], [0.67, 10.51, 31.39], [2.9, 10.06, 31.47], [2.91, 10.06, 29.21], [0.66, 10.49, 29.12], [0.64, 10.48, 26.92], [2.91, 10.07, 26.92], [-0.29, 3.84, 38.09], [-2.53, 4.29, 38.28], [-2.54, 4.29, 35.93], [-0.29, 3.84, 35.96], [-0.3, 3.84, 33.68], [-2.54, 4.29, 33.68], [-2.54, 4.29, 31.41], [-0.29, 3.84, 31.46], [-0.32, 3.85, 29.18], [-2.55, 4.28, 29.11], [-2.56, 4.29, 26.82], [-0.31, 3.86, 26.84], [2.27, 5.62, 38.09], [0.03, 6.06, 38.28], [0.03, 6.06, 35.93], [2.27, 5.62, 35.96], [2.27, 5.62, 33.68], [0.02, 6.06, 33.68], [0.02, 6.07, 31.38], [2.25, 5.62, 31.48], [2.27, 5.64, 29.21], [0.03, 6.06, 29.09], [0.03, 6.07, 26.9], [2.27, 5.64, 26.94], [4.83, 7.4, 38.09], [2.59, 7.84, 38.28], [2.59, 7.84, 35.93], [4.83, 7.4, 35.96], [4.83, 7.4, 33.68], [2.59, 7.84, 33.68], [2.59, 7.84, 31.4], [4.84, 7.4, 31.48], [4.82, 7.41, 29.21], [2.58, 7.85, 29.11], [2.66, 7.84, 26.84], [4.86, 7.42, 26.9], [-4.14, 9.18, 38.09], [-0.61, 1.62, 38.28], [-0.62, 1.62, 35.93], [-4.14, 9.17, 35.96], [-4.14, 9.17, 33.68], [-0.62, 1.62, 33.68], [-0.63, 1.63, 31.39], [-4.15, 9.18, 31.49], [-4.12, 9.18, 29.24], [-0.6, 1.63, 29.11], [-0.54, 1.64, 26.89], [-4.11, 9.19, 26.98], [-1.57, 10.95, 38.09], [1.95, 3.4, 38.28], [1.95, 3.4, 35.93], [-1.58, 10.95, 35.96], [-1.58, 10.95, 33.68], [1.94, 3.4, 33.68], [1.95, 3.4, 31.41], [-1.57, 10.95, 31.49], [-1.59, 10.96, 29.23], [1.93, 3.41, 29.14], [1.97, 3.41, 26.97], [-1.59, 10.95, 26.92]], "largest_force_eV_per_A": 0.079}, "run_times": ["structure search with the learned potential PET-MAD and D3 (248 atoms): 698 s on 16 vCPUs (AMD EPYC).", "r²SCAN+rVV10 potentials and edges of a bulk crystal in our DFT code (20 atoms): 6 s on 16 vCPUs (AMD EPYC).", "HSE06 band edges of a bulk crystal in our DFT code (20 atoms): 22 s on 60 vCPUs (AMD EPYC).", "r²SCAN+rVV10 relaxation of a slab in our DFT code, 3 runs (108 to 248 atoms): 156 to 1,275 s each on 16 vCPUs (AMD EPYC).", "r²SCAN+rVV10 single point of a slab in our DFT code (248 atoms): 477 s on 60 vCPUs (Intel Xeon).", "r²SCAN+rVV10 single point of a slab in our DFT code, 2 runs (108 to 140 atoms): 223 to 245 s each on 16 vCPUs (AMD EPYC)."]}